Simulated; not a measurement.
{"formula": "SrY2Ge2", "space_group": "P4/mbm", "property": "orbital make-up of the electronic states", "method": {"name": "r²SCAN, with Löwdin's projections of the states", "program": "our DFT code", "known_error": "In our tests on 61 crystals, our DFT code and VASP agreed within 0.05 eV on a centre and 1 point on a share nine times in ten, but another choice of orbitals often changes a share by 10 to 60% of itself, and typically moves a centre by 0.1 eV, or by 0.3 for an early metal's d and 0.7 for a metal's p."}, "notes": ["Our DFT code projects the states on free atoms' orbitals, made orthogonal by Löwdin's method, and our own script averages over energy, so counts and shares are approximate.", "A shell's centre is the mean energy of the middle 80% of its filled states, over all its element's atoms, and its marks are the means around their 10% and 90% points. Its count includes its share of the bonds, so a formally empty shell has one too.", "Energies are from the Fermi level, and states are counted down to −17 eV. A shell may have gaps between its marks, so its centre is a mean and needn't be a level. Weight in a distant band can pull a mark far out, and the centre too.", "Densities of states are of both spins, and are converged to about 5%, except beside narrow peaks and in dips. Those at the Fermi level are averaged over about 0.1 eV, so beside a steep edge they take in its tail.", "The rest of the states lies in shells that aren't named, such as most elements' outer s, or in no orbital, as between the atoms. Most metals' empty p shells aren't projected on, so their neighbours' counts and shares take in part of that weight.", "The empty d shell of Sr is projected on for the shares, and not for the counts.", "The d shells of Sr and Y are wide enough to take in part of the neighbours' states, so their weight in the filled states and at the Fermi level can be too high."], "structure": {"cell": {"a": 7.794, "c": 4.337}, "sites": [["Y", "4g", 0.1746, 0.6746, 0], ["Sr", "2b", 0, 0, 0.5], ["Ge", "4h", 0.3846, 0.8846, 0.5]], "relaxed_in": "r²SCAN", "starting_structure": "a guess, made by putting other elements into a known structure and scaling its cell"}, "values": {"filled_shells": {"Y 4d": {"electrons_per_atom": 2.1, "centre_eV": -1.61, "lower_mark_eV": -6.0, "upper_mark_eV": -0.3}, "Ge 4s": {"electrons_per_atom": 1.4, "centre_eV": -8.44, "lower_mark_eV": -9.9, "upper_mark_eV": -6.0}, "Ge 4p": {"electrons_per_atom": 3.3, "centre_eV": -2.3, "lower_mark_eV": -4.5, "upper_mark_eV": -0.8}}, "states_at_the_fermi_level_per_eV_per_atom": 0.34, "mean_states_per_eV_per_atom_in_ranges_from_the_fermi_level": {"−1.5 to 0 eV": 0.61, "−0.3 to 0 eV": 0.46, "0 to 0.3 eV": 0.44, "0 to 1.5 eV": 0.73}, "shares_at_the_fermi_level_percent": {"Y 4d": 57, "Sr 4d": 19, "Ge 4p": 16, "Ge 4s": 1, "the rest": 8}, "states_at_the_fermi_level_per_eV_per_atom_of_its_element": {"Y 4d": 0.48, "Sr 4d": 0.32, "Ge 4s": 0.011, "Ge 4p": 0.13}}, "ground_state": {"method": "r²SCAN", "program": "our DFT code", "energy_above_hull_meV_per_atom": 223, "magnetic_order": "none"}, "notes_on_the_results": {"notes": ["Within 1.5 eV of the Fermi level the density of states, per eV and atom and averaged over about 0.1 eV, is highest (1.09) at +0.80 eV. It stays above half of that from +0.23 to +1.33 eV. Within 1.5 eV of the Fermi level it is lowest (0.34) at −0.05 eV."]}, "run_times": {"this_property": ["Our DFT code, r²SCAN single point with density of states, 2 runs (10 atoms, 200 k-points, 1,215-point k-mesh for the density of states): 18 to 22 s each on 16 vCPUs (AMD EPYC).", "Of these, the runs added for the analysis of the shells (methods run: r²SCAN) used 5.9 vCPU-minutes.", "Of these, the runs added for the analysis of the Fermi level (methods run: r²SCAN) used 4.8 vCPU-minutes.", "A calculation may also rest on runs that weren't added for it."]}}